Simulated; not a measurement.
{"formula": "KHg2O2I", "space_group": "P6_222", "property": "orbital make-up of the electronic states", "method": {"name": "r²SCAN+rVV10, with Löwdin's projections of the states", "program": "our DFT code", "known_error": "In our tests on 61 crystals, our DFT code and VASP agreed within 0.05 eV on a centre and 1 point on a share nine times in ten, but another choice of orbitals often changes a share by 10 to 60% of itself, and typically moves a centre by 0.1 eV, or by 0.3 for an early metal's d and 0.7 for a metal's p."}, "notes": ["Our DFT code projects the states on free atoms' orbitals, made orthogonal by Löwdin's method, and our own script averages over energy, so counts and shares are approximate.", "A shell's centre is the mean energy of the middle 80% of its filled states, over all its element's atoms, and its marks are the means around their 10% and 90% points. Its count includes its share of the bonds, so a formally empty shell has one too.", "What a shell has below the lowest energy that is counted, as in the 2s bands of N, O and F, is left out, so its count can be short.", "Energies are from the valence-band top, and states are counted down to −12 eV, or −17 for K 3p and Hg 5d. A shell may have gaps between its marks, so its centre is a mean and needn't be a level. Weight in a distant band can pull a mark far out, and the centre too.", "The shares of the highest filled and the lowest empty state are means over any states that are degenerate with them. Those within 0.3 eV can differ, since a flatter band nearby can outweigh that state.", "These states are calculated without spin–orbit coupling, which would split Hg 5d and I 5p.", "The remaining notes are on the crystal's structure and ground state.", "The gap in r²SCAN+rVV10 is typically 20 to 30% too narrow, by our tests.", "With spin–orbit coupling a gap in r²SCAN+rVV10 is usually too narrow, so it needn't be nearer the real one than the gap without."], "caution": "Some of these results are doubtful; see the notes after them.", "structure": {"cell": {"a": 6.869, "c": 10.719}, "sites": [["K", "3a", 0, 0, 0], ["Hg", "6f", 0.5, 0, 0.1681], ["O", "6j", 0.1624, 0.3248, 0.5], ["I", "3d", 0.5, 0, 0.5]], "relaxed_in": "r²SCAN+rVV10", "starting_structure": "a guess, made by putting other elements into another crystal's structure, and relaxing or resizing it with learned potentials"}, "values": {"filled_shells": {"K 3p": {"electrons_per_atom": 6.0, "centre_eV": -11.74, "lower_mark_eV": -11.9, "upper_mark_eV": -11.5}, "Hg 5d": {"electrons_per_atom": 9.7, "centre_eV": -5.77, "lower_mark_eV": -6.8, "upper_mark_eV": -4.2}, "O 2p": {"electrons_per_atom": 5.1, "centre_eV": -2.38, "lower_mark_eV": -6.7, "upper_mark_eV": -0.5}, "I 5p": {"electrons_per_atom": 5.7, "centre_eV": -0.97, "lower_mark_eV": -3.0, "upper_mark_eV": -0.3}}, "shares_within_0.3_eV_of_the_valence_band_top_percent": {"I 5p": 63, "O 2p": 22, "Hg 5d": 11, "the rest": 4}, "shares_within_0.3_eV_of_the_conduction_band_bottom_percent": {"O 2p": 29, "Hg 5d": 13, "I 5p": 2, "the rest": 56}, "shares_of_the_highest_filled_state_percent": {"I 5p": 57, "O 2p": 27, "Hg 5d": 14, "the rest": 3}, "shares_of_the_lowest_empty_state_percent": {"O 2p": 29, "Hg 5d": 15, "the rest": 57}}, "ground_state": {"method": "r²SCAN+rVV10", "program": "our DFT code", "energy_above_hull_meV_per_atom": 0, "magnetic_order": "none"}, "notes_on_the_results": {"notes": ["The highest energy at which K 3p holds most of the states is −11.50 eV, and the next band begins 0.05 eV above that.", "The rest of the states lies in shells that aren't named, such as most elements' outer s, or in no orbital, as between the atoms. At the conduction-band bottom it is so large that the named shells are a poor description. Most metals' empty p shells aren't projected on, so their neighbours' counts and shares take in part of that weight."]}, "run_times": {"this_property": ["Our DFT code, r²SCAN+rVV10 single point with density of states (18 atoms, 75 k-points, 600-point k-mesh for the density of states): 54 s on 16 vCPUs (Intel Xeon)."]}}